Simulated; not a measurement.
{"material": "Fm-3m Pb(100) on Cm AlGa₃N₄(010) [wurtzite (11-20)]", "family": "metals on semiconductors and insulators", "design": {"substrate": "AlGa3N4", "film": "Pb", "fit": 1}, "method": "One abrupt interface between two stoichiometric slabs in vacuum, at 0 K, with the film strained to the substrate. Indices are on the axes of each space group's standard setting. Each crystal was relaxed beforehand in r²SCAN+rVV10 in VASP. The learned potential PET-MAD ranked its faces and endings, and with D3 chose the arrangement, and but for magnetic metals and some other magnets set the film's thinning and inner displacements and each slab's far face, which DFT holds as they are. r²SCAN+rVV10 in our DFT code (PAW, 480 eV, dipole correction) relaxed up to 6 Å on each side of the interface, and the same atoms of each slab alone, for up to three pairs of endings. The values are those of the pair with the highest work of separation less the cost of its two cuts, which is the potential's less what the bare slabs gain in DFT. Band edges are those of the unstrained bulk crystals in HSE06, plus any spin–orbit shift from r²SCAN in VASP, lined up by the atoms' potentials in each slab's middle, and followed to the interface along any field there.", "check_against_measurements": {"summary": "The barriers were compared with published measurements on 249 pairs, whatever face was measured and with a pair's two barriers related by its measured gap, and were 0.45 eV off for electrons and 0.53 for holes (root mean square), with the largest misses on wide gaps. Their differences between two substrates under one metal beat predicting none, though for electrons only narrowly without the gaps of over 5 eV, but those between two metals on one substrate didn't: they were 0.44 eV off against 0.38, though 70% of those measured at 0.2 eV or more had the right sign. The works were compared with those of 62 pairs, mostly from liquid drops on ceramics or glass and then raised by 28% (the median by which the solid metals' calculated surface energies exceed their liquids' measured surface tensions), and were 0.76 J/m² too high on average, most of all on nitrides, SiC and diamond, and their differences were worse than predicting none (1.04 against 0.54 J/m²). The dipole is unchecked. Where two metals' barriers were calculated to differ by 0.65 eV or more, the measured difference was typically a third of that, so a ranking of metals is the calculation's, and may not hold in real contacts. The 25 electron barriers that were calculated at 0.6 eV or less, with 1.5 eV or more for holes, were 0.5 eV too low on average. About a fifth of the library was added after this comparison: most of its magnets, ordered alloys and semimetals, every crystal of over 24 atoms, and those with Pr, Nd or a noble gas. Eleven electron barriers with those metals, seven of them Cr's, were then 0.77 eV off, or 0.43 without Cr on BN, which was 2.2 eV too low. Three more were stopped unfinished.", "properties": {"electron barrier": {"bar": "missed, with an error in a change of substrate of 0.63 eV, against a bar of 0.40 and 1.31 for predicting no change", "least_change_taken_as_resolved": "0.65 eV"}, "hole barrier": {"bar": "missed, with an error in a change of substrate of 0.80 eV, against a bar of 0.40 and 1.71 for predicting no change", "least_change_taken_as_resolved": "0.8 eV"}}, "failed": {"a barrier's change between two metals on one substrate": "an error of 0.44 eV, against a bar of 0.40 and 0.38 for predicting no change", "work of separation": "an error in a change of 1.04 J/m², against a bar of 0.45 and 0.54 for predicting no change"}}, "known_limit": "Against measurements of liquid metals on crystals with a gap, this method's works of separation did worse than predicting no change. They are those of ideal, clean faces, and can be many times the measured ones, above all on diamond, SiC and nitrides. Our DFT code often warns that a k-mesh, which is shifted off Γ, lacks the crystal's symmetry. For 107 bulk crystals with that warning, the HSE06 gaps were within 0.1 eV of VASP's. Its effect on the slabs is untested.", "warnings": ["AlGa₃N₄ is a small ordered cell, which stands for a crystal whose mixed atoms are usually disordered. Its gap and band edges may differ from a random one's by a few tenths of an eV.", "Nothing tests how far the two crystals would react in time, or whether this interface could be grown. Other faces, endings or oxygen contents can give very different values."], "substrate": {"formula": "AlGa3N4", "space_group": "Cm", "lattice_lengths_A": [11.642, 3.161, 5.475], "face": "(010)", "cells_in_the_ending": 1, "outer_planes_before_relaxing": "AlGa₃N₄, AlGa₃N₄ at 1.6 Å", "on_the_relaxed_bare_face": "each element's outermost atom lies at a depth of 0.0 Å for N, 0.2 Å for Ga and 0.3 Å for Al", "hse06_gap_eV": 3.73, "r2scan_rvv10_gap_without_spin_orbit_coupling_eV": 2.87, "spin_orbit_coupling_included": true, "bare_ionisation_energy_eV": 6.68, "bare_electron_affinity_eV": 2.95}, "film": {"formula": "Pb", "space_group": "Fm-3m", "lattice_lengths_A": [4.963, 4.963, 4.963], "face": "(100)", "cells_in_the_ending": 1, "outer_planes_before_relaxing": "Pb, Pb at 2.5 Å", "note": "The lattice lengths are the unstrained crystal's, and the bare levels the strained film's.", "bare_work_function_eV": 3.96}, "fit": "9 cells of Pb(100) on 2 of AlGa₃N₄(010), with [01-1] along [101], in 112.5 Å² and 237 atoms; the film is strained by +4.0% and −2.4% in the plane and −1.3% along its normal", "values": {"electron_barrier_eV": 1.58, "hole_barrier_eV": 2.15, "work_of_separation_J_per_m2": 0.87, "shortest_distance_across_A": 2.43, "interface_dipole_eV": -0.58}, "standard_errors": {}, "definitions": {"electron_barrier_eV": "The substrate's conduction edge less the Fermi level.", "hole_barrier_eV": "The Fermi level less the substrate's valence edge.", "work_of_separation_J_per_m2": "The energy to part the interface into two relaxed slabs, with the film still strained.", "shortest_distance_across_A": "The shortest distance between an atom of the substrate and one of the film.", "interface_dipole_eV": "How far joining raises the film's levels against the substrate's, from where a common vacuum level puts them."}, "search": ["the learned potential PET-MAD, with D3's dispersion, relaxed 32 placings, and has a work of separation of 0.94 J/m² for this one", "AlGa₃N₄ ends, before relaxing and in one cell of its face, in AlGa₃N₄, AlGa₃N₄ at 1.6 Å", "AlGa₃N₄'s indices are on its ordered cell's axes, and its (010) is the (11-20) face of its parent wurtzite"], "other_endings": [], "bonding": "shortest distance across 2.43 Å (Pb–N, the film's atom first); contacts within 1.17 times their covalent radii and 0.7 Å of both atoms' shortest: Pb–N 4.4 per nm² at 2.43–2.53 Å, Pb–Ga 6.2 per nm² at 2.83–3.11 Å, Pb–Al 1.8 per nm² at 3.12 Å", "structure": {"cell_A": [[0.001, 10.274, 0.0], [-10.951, 0.0, 0.0], [0.0, 0.0, 43.2]], "symbols": "Ga Ga Ga Al N N N N Ga Ga Ga Al N N N N Ga Ga Ga Al N N N N Ga Ga Ga Al N N N N Ga Ga Ga Al N N N N Ga Ga Ga Al N N N N Ga Ga Ga Al N N N N Ga Ga Ga Al N N N N Ga Ga Ga Al N N N N Ga Ga Ga Al N N N N Ga Ga Ga Al N N N N Ga Ga Ga Al N N N N Ga Ga Ga Al N N N N Ga Ga Ga Al N N N N Ga Ga Ga Al N N N N Ga Ga Ga Al N N N N Ga Ga Ga Al N N N N Ga Ga Ga Al N N N N Ga Ga Ga Al N N N N Ga Ga Ga Al N N N N Ga Ga Ga Al N N N N Ga Ga Ga Al N N N N Ga Ga Ga Al N N N N Ga Ga Ga Al N N N N Pb Pb Pb Pb Pb Pb Pb Pb Pb Pb Pb Pb Pb Pb Pb Pb Pb Pb Pb Pb Pb Pb Pb Pb Pb Pb Pb Pb Pb Pb Pb Pb Pb Pb Pb Pb Pb Pb Pb Pb Pb Pb Pb Pb Pb", "substrate_atoms": 192, "positions_from_the_learned_potential_A": [[-2.94, 5.03, 7.08], [-4.39, 2.45, 7.09], [-2.92, 10.17, 7.08], [-4.38, 7.61, 7.11], [-2.72, 3.22, 6.94], [-4.6, 0.65, 6.83], [-2.76, 8.36, 6.88], [-4.57, 5.85, 6.87], [-0.03, 0.0, 8.4], [-1.81, 7.72, 8.41], [-5.49, 5.15, 8.4], [-1.81, 2.59, 8.43], [-5.44, 8.32, 8.46], [-1.83, 5.78, 8.44], [-0.04, 3.2, 8.45], [-1.83, 0.69, 8.44], [-2.74, 5.14, 10.05], [-4.56, 2.58, 10.05], [-2.74, 0.01, 10.05], [-4.55, 7.72, 10.05], [-2.69, 3.17, 10.04], [-4.58, 0.63, 10.02], [-2.76, 8.34, 10.03], [-4.57, 5.81, 10.02], [0.0, 10.27, 11.61], [-1.82, 7.72, 11.61], [-5.47, 5.16, 11.61], [-1.82, 2.59, 11.61], [-5.43, 8.31, 11.61], [-1.82, 5.77, 11.61], [-0.03, 3.21, 11.61], [-1.82, 0.69, 11.61], [-2.74, 5.14, 13.19], [-4.56, 2.58, 13.19], [-2.73, 0.02, 13.19], [-4.56, 7.72, 13.19], [-2.7, 3.17, 13.19], [-4.56, 0.64, 13.19], [-2.77, 8.34, 13.19], [-4.55, 5.83, 13.19], [0.0, 10.27, 14.77], [-1.82, 7.72, 14.77], [-5.47, 5.16, 14.77], [-1.82, 2.59, 14.77], [-5.43, 8.31, 14.77], [-1.82, 5.77, 14.77], [-0.03, 3.21, 14.77], [-1.82, 0.69, 14.77], [-2.74, 5.14, 16.35], [-4.56, 2.58, 16.35], [-2.73, 0.02, 16.35], [-4.56, 7.72, 16.35], [-2.7, 3.17, 16.35], [-4.56, 0.64, 16.35], [-2.77, 8.34, 16.35], [-4.55, 5.83, 16.35], [0.0, 10.27, 17.93], [-1.82, 7.72, 17.93], [-5.47, 5.16, 17.93], [-1.82, 2.59, 17.93], [-5.43, 8.31, 17.93], [-1.82, 5.77, 17.93], [-0.03, 3.21, 17.93], [-1.82, 0.69, 17.93], [-2.74, 5.14, 19.51], [-4.56, 2.58, 19.5], [-2.73, 0.02, 19.51], [-4.56, 7.73, 19.51], [-2.7, 3.18, 19.51], [-4.56, 0.64, 19.53], [-2.78, 8.34, 19.52], [-4.55, 5.83, 19.52], [-0.02, 0.0, 21.08], [-1.84, 7.72, 21.09], [-5.45, 5.15, 21.07], [-1.83, 2.58, 21.06], [-5.42, 8.32, 21.09], [-1.84, 5.78, 21.12], [-0.04, 3.2, 21.07], [-1.84, 0.68, 21.13], [-2.73, 5.13, 22.71], [-4.55, 2.57, 22.71], [-2.74, 0.01, 22.75], [-4.59, 7.73, 22.69], [-2.71, 3.18, 22.66], [-4.57, 0.62, 22.76], [-2.8, 8.33, 22.74], [-4.54, 5.84, 22.68], [-10.91, 10.25, 24.22], [-1.77, 7.65, 24.22], [-5.57, 5.16, 24.13], [-1.63, 2.53, 24.02], [-5.58, 8.31, 24.18], [-1.77, 5.74, 24.28], [-10.93, 3.25, 24.19], [-1.73, 0.73, 24.24], [-8.41, 5.03, 7.08], [-9.87, 2.45, 7.09], [-8.39, 10.17, 7.08], [-9.86, 7.61, 7.11], [-8.2, 3.22, 6.94], [-10.07, 0.65, 6.83], [-8.24, 8.36, 6.88], [-10.05, 5.85, 6.87], [-5.5, 0.0, 8.4], [-7.28, 7.72, 8.41], [-0.01, 5.15, 8.4], [-7.29, 2.59, 8.43], [-10.91, 8.32, 8.46], [-7.3, 5.78, 8.44], [-5.52, 3.2, 8.45], [-7.3, 0.69, 8.44], [-8.22, 5.14, 10.05], [-10.03, 2.58, 10.05], [-8.21, 0.01, 10.05], [-10.03, 7.72, 10.05], [-8.17, 3.17, 10.04], [-10.05, 0.63, 10.02], [-8.24, 8.34, 10.03], [-10.04, 5.81, 10.02], [-5.47, 10.27, 11.61], [-7.3, 7.72, 11.61], [-10.94, 5.16, 11.61], [-7.3, 2.59, 11.61], [-10.91, 8.31, 11.61], [-7.3, 5.77, 11.61], [-5.51, 3.21, 11.61], [-7.29, 0.69, 11.61], [-8.21, 5.14, 13.19], [-10.04, 2.58, 13.19], [-8.2, 0.02, 13.19], [-10.03, 7.72, 13.19], [-8.17, 3.17, 13.19], [-10.04, 0.64, 13.19], [-8.25, 8.34, 13.19], [-10.03, 5.83, 13.19], [-5.47, 10.27, 14.77], [-7.3, 7.72, 14.77], [-10.94, 5.16, 14.77], [-7.3, 2.59, 14.77], [-10.91, 8.31, 14.77], [-7.3, 5.77, 14.77], [-5.51, 3.21, 14.77], [-7.29, 0.69, 14.77], [-8.21, 5.14, 16.35], [-10.04, 2.58, 16.35], [-8.2, 0.02, 16.35], [-10.03, 7.72, 16.35], [-8.17, 3.17, 16.35], [-10.04, 0.64, 16.35], [-8.25, 8.34, 16.35], [-10.03, 5.83, 16.35], [-5.47, 10.27, 17.93], [-7.3, 7.72, 17.93], [-10.94, 5.16, 17.93], [-7.3, 2.59, 17.93], [-10.91, 8.31, 17.93], [-7.3, 5.77, 17.93], [-5.51, 3.21, 17.93], [-7.29, 0.69, 17.93], [-8.21, 5.14, 19.5], [-10.03, 2.58, 19.5], [-8.2, 0.02, 19.5], [-10.04, 7.72, 19.49], [-8.18, 3.18, 19.5], [-10.04, 0.64, 19.51], [-8.25, 8.34, 19.51], [-10.03, 5.83, 19.51], [-5.46, 0.0, 21.1], [-7.28, 7.73, 21.06], [-0.01, 5.15, 21.05], [-7.28, 2.58, 21.04], [-10.94, 8.32, 21.06], [-7.28, 5.78, 21.07], [-5.49, 3.19, 21.11], [-7.28, 0.69, 21.09], [-8.22, 5.14, 22.62], [-10.02, 2.58, 22.65], [-8.21, 0.02, 22.65], [-10.05, 7.73, 22.6], [-8.18, 3.2, 22.6], [-10.03, 0.65, 22.65], [-8.28, 8.35, 22.64], [-10.02, 5.85, 22.62], [-5.59, 10.22, 24.26], [-7.4, 7.67, 24.2], [-10.93, 5.11, 24.12], [-7.23, 2.55, 24.05], [-10.94, 8.34, 24.13], [-7.36, 5.75, 24.23], [-5.55, 3.26, 24.21], [-7.34, 0.73, 24.22], [-9.0, 7.46, 36.37], [-7.18, 9.18, 34.04], [-9.0, 7.47, 31.52], [-7.18, 8.97, 28.74], [-9.65, 7.7, 26.06], [-9.0, 0.62, 36.37], [-7.18, 2.33, 34.04], [-9.01, 0.62, 31.52], [-7.31, 2.15, 28.98], [-8.8, 0.71, 26.17], [-9.0, 4.04, 36.37], [-7.18, 5.75, 34.04], [-9.0, 4.04, 31.52], [-7.24, 5.62, 28.93], [-8.59, 4.52, 25.98], [-5.35, 7.46, 36.37], [-3.53, 9.18, 34.04], [-5.35, 7.47, 31.52], [-3.62, 9.19, 29.33], [-5.02, 7.27, 26.3], [-5.35, 0.62, 36.37], [-3.53, 2.33, 34.04], [-5.35, 0.62, 31.52], [-3.48, 2.36, 29.3], [-5.07, 0.48, 26.97], [-5.35, 4.04, 36.37], [-3.53, 5.75, 34.04], [-5.35, 4.04, 31.52], [-3.57, 5.75, 29.24], [-5.19, 3.68, 26.62], [-1.7, 7.46, 36.37], [-10.83, 9.18, 34.04], [-1.7, 7.47, 31.52], [-10.69, 9.21, 29.12], [-1.91, 7.86, 27.06], [-1.7, 0.62, 36.37], [-10.83, 2.33, 34.04], [-1.7, 0.62, 31.52], [-10.81, 2.36, 29.06], [-1.85, 0.82, 26.64], [-1.7, 4.04, 36.37], [-10.83, 5.75, 34.04], [-1.7, 4.04, 31.52], [-10.84, 5.71, 28.99], [-2.08, 4.51, 26.42]], "relaxed_positions_A": [[-2.94, 5.03, 7.08], [-4.39, 2.45, 7.09], [-2.92, 10.17, 7.08], [-4.38, 7.61, 7.11], [-2.72, 3.22, 6.94], [-4.6, 0.65, 6.83], [-2.76, 8.36, 6.88], [-4.57, 5.85, 6.87], [-0.03, 0.0, 8.4], [-1.81, 7.72, 8.41], [-5.49, 5.15, 8.4], [-1.81, 2.59, 8.43], [-5.44, 8.32, 8.46], [-1.83, 5.78, 8.44], [-0.04, 3.2, 8.45], [-1.83, 0.69, 8.44], [-2.74, 5.14, 10.05], [-4.56, 2.58, 10.05], [-2.74, 0.01, 10.05], [-4.55, 7.72, 10.05], [-2.69, 3.17, 10.04], [-4.58, 0.63, 10.02], [-2.76, 8.34, 10.03], [-4.57, 5.81, 10.02], [0.0, 10.27, 11.61], [-1.82, 7.72, 11.61], [-5.47, 5.16, 11.61], [-1.82, 2.59, 11.61], [-5.43, 8.31, 11.61], [-1.82, 5.77, 11.61], [-0.03, 3.21, 11.61], [-1.82, 0.69, 11.61], [-2.74, 5.14, 13.19], [-4.56, 2.58, 13.19], [-2.73, 0.02, 13.19], [-4.56, 7.72, 13.19], [-2.7, 3.17, 13.19], [-4.56, 0.64, 13.19], [-2.77, 8.34, 13.19], [-4.55, 5.83, 13.19], [0.0, 10.27, 14.77], [-1.82, 7.72, 14.77], [-5.47, 5.16, 14.77], [-1.82, 2.59, 14.77], [-5.43, 8.31, 14.77], [-1.82, 5.77, 14.77], [-0.03, 3.21, 14.77], [-1.82, 0.69, 14.77], [-2.74, 5.14, 16.35], [-4.56, 2.58, 16.35], [-2.73, 0.02, 16.35], [-4.56, 7.72, 16.35], [-2.7, 3.17, 16.35], [-4.56, 0.64, 16.35], [-2.77, 8.34, 16.35], [-4.55, 5.83, 16.35], [0.0, 10.27, 17.93], [-1.82, 7.72, 17.93], [-5.47, 5.16, 17.93], [-1.82, 2.59, 17.93], [-5.43, 8.31, 17.93], [-1.82, 5.77, 17.93], [-0.03, 3.21, 17.93], [-1.82, 0.69, 17.93], [-2.74, 5.14, 19.52], [-4.56, 2.58, 19.52], [-2.73, 0.02, 19.52], [-4.56, 7.73, 19.52], [-2.7, 3.18, 19.5], [-4.56, 0.64, 19.53], [-2.77, 8.34, 19.52], [-4.55, 5.82, 19.51], [-0.02, 0.0, 21.09], [-1.84, 7.72, 21.12], [-5.45, 5.15, 21.1], [-1.83, 2.58, 21.07], [-5.42, 8.32, 21.09], [-1.84, 5.78, 21.11], [-0.04, 3.2, 21.05], [-1.85, 0.68, 21.13], [-2.72, 5.14, 22.74], [-4.56, 2.57, 22.74], [-2.74, 0.01, 22.76], [-4.59, 7.73, 22.71], [-2.72, 3.18, 22.66], [-4.58, 0.63, 22.76], [-2.79, 8.33, 22.75], [-4.53, 5.84, 22.69], [-10.91, 10.27, 24.24], [-1.75, 7.64, 24.25], [-5.55, 5.17, 24.18], [-1.64, 2.54, 24.05], [-5.59, 8.33, 24.18], [-1.76, 5.74, 24.3], [-10.94, 3.24, 24.15], [-1.74, 0.73, 24.24], [-8.41, 5.03, 7.08], [-9.87, 2.45, 7.09], [-8.39, 10.17, 7.08], [-9.86, 7.61, 7.11], [-8.2, 3.22, 6.94], [-10.07, 0.65, 6.83], [-8.24, 8.36, 6.88], [-10.05, 5.85, 6.87], [-5.5, 0.0, 8.4], [-7.28, 7.72, 8.41], [-0.01, 5.15, 8.4], [-7.29, 2.59, 8.43], [-10.91, 8.32, 8.46], [-7.3, 5.78, 8.44], [-5.52, 3.2, 8.45], [-7.3, 0.69, 8.44], [-8.22, 5.14, 10.05], [-10.03, 2.58, 10.05], [-8.21, 0.01, 10.05], [-10.03, 7.72, 10.05], [-8.17, 3.17, 10.04], [-10.05, 0.63, 10.02], [-8.24, 8.34, 10.03], [-10.04, 5.81, 10.02], [-5.47, 10.27, 11.61], [-7.3, 7.72, 11.61], [-10.94, 5.16, 11.61], [-7.3, 2.59, 11.61], [-10.91, 8.31, 11.61], [-7.3, 5.77, 11.61], [-5.51, 3.21, 11.61], [-7.29, 0.69, 11.61], [-8.21, 5.14, 13.19], [-10.04, 2.58, 13.19], [-8.2, 0.02, 13.19], [-10.03, 7.72, 13.19], [-8.17, 3.17, 13.19], [-10.04, 0.64, 13.19], [-8.25, 8.34, 13.19], [-10.03, 5.83, 13.19], [-5.47, 10.27, 14.77], [-7.3, 7.72, 14.77], [-10.94, 5.16, 14.77], [-7.3, 2.59, 14.77], [-10.91, 8.31, 14.77], [-7.3, 5.77, 14.77], [-5.51, 3.21, 14.77], [-7.29, 0.69, 14.77], [-8.21, 5.14, 16.35], [-10.04, 2.58, 16.35], [-8.2, 0.02, 16.35], [-10.03, 7.72, 16.35], [-8.17, 3.17, 16.35], [-10.04, 0.64, 16.35], [-8.25, 8.34, 16.35], [-10.03, 5.83, 16.35], [-5.47, 10.27, 17.93], [-7.3, 7.72, 17.93], [-10.94, 5.16, 17.93], [-7.3, 2.59, 17.93], [-10.91, 8.31, 17.93], [-7.3, 5.77, 17.93], [-5.51, 3.21, 17.93], [-7.29, 0.69, 17.93], [-8.21, 5.14, 19.51], [-10.04, 2.58, 19.5], [-8.2, 0.02, 19.51], [-10.04, 7.72, 19.5], [-8.18, 3.18, 19.5], [-10.04, 0.64, 19.51], [-8.25, 8.34, 19.51], [-10.03, 5.82, 19.51], [-5.46, 0.0, 21.12], [-7.28, 7.73, 21.08], [-0.01, 5.15, 21.07], [-7.28, 2.58, 21.05], [-10.94, 8.32, 21.05], [-7.27, 5.79, 21.06], [-5.49, 3.2, 21.1], [-7.28, 0.69, 21.08], [-8.21, 5.15, 22.62], [-10.02, 2.58, 22.64], [-8.21, 0.03, 22.67], [-10.05, 7.74, 22.62], [-8.18, 3.2, 22.6], [-10.03, 0.65, 22.64], [-8.28, 8.36, 22.63], [-10.01, 5.85, 22.61], [-5.6, 10.24, 24.29], [-7.41, 7.68, 24.22], [-10.9, 5.12, 24.15], [-7.22, 2.57, 24.07], [-10.94, 8.35, 24.14], [-7.36, 5.76, 24.22], [-5.55, 3.27, 24.23], [-7.35, 0.76, 24.23], [-9.0, 7.53, 36.37], [-7.18, 9.24, 34.04], [-9.0, 7.53, 31.52], [-7.15, 8.95, 28.71], [-9.6, 7.74, 26.09], [-9.0, 0.68, 36.37], [-7.18, 2.39, 34.04], [-9.0, 0.68, 31.52], [-7.36, 2.23, 28.81], [-8.89, 0.76, 26.23], [-9.0, 4.1, 36.37], [-7.18, 5.81, 34.04], [-9.0, 4.11, 31.52], [-7.24, 5.62, 28.79], [-8.64, 4.59, 25.98], [-5.35, 7.53, 36.37], [-3.53, 9.24, 34.04], [-5.35, 7.53, 31.52], [-3.65, 9.23, 29.27], [-5.05, 7.34, 26.35], [-5.35, 0.68, 36.37], [-3.53, 2.39, 34.04], [-5.35, 0.68, 31.52], [-3.46, 2.4, 29.3], [-5.16, 0.59, 27.01], [-5.35, 4.1, 36.37], [-3.53, 5.81, 34.04], [-5.35, 4.11, 31.52], [-3.56, 5.75, 29.22], [-5.13, 3.86, 26.75], [-1.7, 7.53, 36.37], [-10.83, 9.24, 34.04], [-1.7, 7.53, 31.52], [-10.61, 9.26, 29.0], [-1.88, 7.74, 27.15], [-1.7, 0.68, 36.37], [-10.83, 2.39, 34.04], [-1.7, 0.68, 31.52], [-10.83, 2.33, 28.99], [-1.92, 0.73, 26.66], [-1.7, 4.1, 36.37], [-10.83, 5.81, 34.04], [-1.7, 4.11, 31.52], [-10.81, 5.64, 28.92], [-1.95, 4.43, 26.51]], "largest_force_eV_per_A": 0.05}, "run_times": ["structure search with the learned potential PET-MAD and D3 (237 atoms): 620 s on 16 vCPUs (AMD EPYC).", "r²SCAN+rVV10 potentials and edges of a bulk crystal in our DFT code (8 atoms): 8 s on 16 vCPUs (Intel Xeon).", "HSE06 band edges of a bulk crystal in our DFT code (8 atoms): 14 s on 16 vCPUs (Intel Xeon).", "r²SCAN+rVV10 relaxation of a slab in our DFT code, 3 runs (45 to 237 atoms): 71 to 846 s each on 16 vCPUs (Intel Xeon).", "r²SCAN+rVV10 single point of a slab in our DFT code (237 atoms): 503 s on 60 vCPUs (Intel Xeon).", "r²SCAN+rVV10 single point of a slab in our DFT code, 2 runs (45 to 192 atoms): 81 to 332 s each on 16 vCPUs (Intel Xeon)."]}